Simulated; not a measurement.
{"formula": "CaY2IrO6", "space_group": "P2_1/c", "property": "lattice thermal conductivity", "of": {"temperature_K": 300}, "method": {"name": "harmonic phonons by finite displacements in r²SCAN", "program": "Our DFT code for the forces and phonopy 4.13 for the interpolation, with our own scripts for the force constants and sums", "known_error": "In our tests of r²SCAN, 11 of 136 crystals with a measured structure had an imaginary mode, and in 7 crystals whose lowest mode was at 20i to 73i cm⁻¹, VASP's lay within 9 cm⁻¹ of it."}, "notes": ["Its magnetic state has less symmetry than its space group, as has any distortion that comes with it, which can split modes, and where it makes two kinds of one named point, the softer is listed.", "Wavevectors q are in the reciprocal axes of the conventional cell.", "The values leave out spin–orbit coupling.", "The remaining notes are on the crystal's structure and ground state.", "The ground state's band edges weren't searched for again with spin–orbit coupling, so its gap with that may be too wide. The ground state's two gaps alone don't show whether spin–orbit coupling has inverted the bands.", "With spin–orbit coupling a gap in r²SCAN is usually too narrow, unless the bands are inverted, so it needn't be nearer the real one than the gap without.", "The magnetic orders were compared without spin–orbit coupling, which is strong on Ir, and can change which is lowest.", "r²SCAN can choose the wrong magnetic order, or give one to a crystal that really has none."], "caution": "Some of these results are doubtful; see the notes after them.", "values": {"conductivity_W_per_m_K": null}, "structure": {"cell": {"a": 5.459, "b": 5.807, "c": 9.692, "beta": 124.71}, "sites": [["Y", "4e", 0.2271, 0.0668, 0.7453], ["Ca", "2a", 0, 0, 0], ["Ir", "2d", 0.5, 0, 0.5], ["O", "4e", 0.1382, 0.1735, 0.4419], ["O", "4e", 0.259, 0.7077, 0.4232], ["O", "4e", 0.4094, 0.0745, 0.2667]], "relaxed_in": "r²SCAN", "starting_structure": "a guess, made by putting other elements into a known structure and scaling its cell"}, "ground_state": {"method": "r²SCAN", "program": "our DFT code", "energy_above_hull_meV_per_atom": 95, "magnetic_order": "antiferromagnetic", "kind_of_order_is_decided_in_this_method": false}, "notes_on_the_results": {"notes": ["No conductivity was calculated, since the Boltzmann equation needs every phonon to be real.", "There are imaginary modes at 7 of the 8 wavevectors that were calculated. The lowest calculated mode is 97i cm⁻¹ at q = (1/2, 0, 0). It has 79% of its kinetic energy on O and 17% on Y. O moves furthest. So the crystal would distort at 0 K, unless zero-point motion prevents it. Heat can make such a structure stable, which harmonic phonons can't show.", "The remaining notes are on the crystal's structure and ground state.", "The crystal's relaxation moved far from the starting structure.", "The magnetic order is undecided, since the lowest states are too close to rank with confidence.", "The gap depends on the order: in r²SCAN and on the same k-points, another state, with a net moment of 1.0 μB per formula unit, has a gap that is 0.19 eV narrower.", "Without a U, the gap in r²SCAN of a compound with moments on an open d shell can be several times too narrow.", "Spin–orbit coupling takes the ground state's largest spin moment from 0.48 to 0.17 μB."]}, "run_times": {"this_property": ["Our DFT code, r²SCAN single point, 289 runs (spin-polarised): from 67 s (40 atoms, 128 k-points) to 10 min (80 atoms, 64 k-points) on 16 vCPUs, summing to 23 h.", "Our DFT code, PBEsol+U single point, 4 runs (40 atoms, spin-polarised): from 11 s (3×3×3 k-mesh) to 75 s (96 k-points) on 16 vCPUs, summing to 2.5 min.", "Our DFT code, PBEsol+U search for the lowest filling of the orbitals (40 atoms, 8 k-points, spin-polarised, light settings): 5.1 min on 4 vCPUs (Intel Xeon).", "Our DFT code, PBEsol+U relaxation (40 atoms, 36 k-points, spin-polarised, 10 steps): 1.8 min on 16 vCPUs (Intel Xeon).", "Our DFT code, PBEsol+U single point with band energies, 3 runs (40 atoms, 90 k-points, spin-polarised): from 81 s (bands at 29 k-points) to 2.9 min (bands at 175 k-points) on 16 vCPUs (Intel Xeon), summing to 5.7 min.", "Our DFT code, PBEsol+U DFPT permittivity and Born charges with their ground state (40 atoms, 90 k-points, further k-points of its own for the field's response, spin-polarised): 14 min on 16 vCPUs (Intel Xeon).", "phonopy, phonon spectrum and thermal properties from given force constants (20 atoms): 33 s on 4 vCPUs (Intel Xeon).", "phonopy, phonon density of states from given force constants (20 atoms): 11 s on 4 vCPUs (Intel Xeon).", "Together these used 379 vCPU-hours."]}}